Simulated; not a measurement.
{"formula": "Zr2VMn3", "space_group": "P6_3/mmc", "property": "magnetic ground state among collinear orders", "method": {"name": "r²SCAN", "program": "dft", "known_error": "On metals of V to Ni other than oxides and halides in our tests, it told rightly whether a magnet has a net moment or is an antiferromagnet in 82 of 96, made strong magnets' net moments 14% too large on average, and gave moments to 13 of 22 that have no magnetic order. Its competing phases and elements may have used any of our builds. Put on one zero, their energies agreed within 0.13 meV per atom in nine of ten, but about one magnetic run in fifty ended in another state."}, "notes": ["The moments are spins alone, and a site's is that within a sphere whose radius is about 0.4 of its atom's shortest bond.", "The polarisation is averaged over about 0.1 eV.", "Moments that are too large can reverse the polarisation's sign, as they do in iron.", "In our tests r²SCAN made most magnetic metals' net moments too large, a few by over half. A weak moment can be several times too large, and even a large one may not be real."], "caution": "Some of these results are doubtful; see the notes after them.", "values": {"magnetic_order": "ferrimagnetic", "kind_of_order_is_decided_in_this_method": false, "net_moment_μB_per_formula_unit": 4.04, "magnetisation_T": 0.47, "site_moments_μB": {"Zr": -0.73, "V": -2.0, "Mn": 2.99}, "spin_polarisation_at_fermi_level_percent": 22, "list_of_orders": [{"order": "the ground state's order (spins opposed in all of the Mn–V pairs at 2.55 Å, none of the Mn–Mn pairs at 2.63 Å and none at 4.32 Å)", "energy_meV_per_magnetic_atom": 0}, {"order": "spins opposed in all of the Mn–V pairs at 2.55 Å, 2/3 of the Mn–Mn pairs at 2.63 Å and none at 4.32 Å", "energy_meV_per_magnetic_atom": 25}, {"order": "spins opposed in 5/6 of the Mn–V pairs at 2.55 Å, 1/3 of the Mn–Mn pairs at 2.63 Å and 1/3 at 4.32 Å", "energy_meV_per_magnetic_atom": 68}]}, "structure": {"cell": {"a": 5.338, "c": 8.052}, "sites": [["Zr", "4f", "1/3", "2/3", 0.0617], ["V", "2a", 0, 0, 0], ["Mn", "6h", 0.8306, 0.6612, 0.25]], "relaxed_in": "r²SCAN", "starting_structure": "a guess, made by putting other elements into another crystal's structure, and relaxing or resizing it with learned potentials"}, "ground_state": {"method": "r²SCAN", "program": "dft", "energy_above_hull_meV_per_atom": 5}, "notes_on_the_results": {"notes": ["By their coarse meshes of k-points, the list's energies can be several meV off.", "The magnetic order is undecided, since the lowest states are too close to rank with confidence. One of them has opposed spins and no net moment, and the values are for another. Spins are opposed in all of the Mn–V pairs at 2.55 Å and in none of the Mn–Mn pairs at 2.63 Å.", "This is the lowest state found from 26 collinear starts. The list's distances and energies, per V or Mn atom, are from rougher runs with fewer k-points, on the structure relaxed from parallel spins. Some spins of a parallel start turned over by themselves, so there is no relaxed parallel state to compare with. The list leaves out further states, from +120 up."]}}